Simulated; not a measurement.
{"formula": "SrAt2·2H2O", "space_group": "C2/c", "property": "band gap", "method": {"name": "HSE06, without phonons or spin–orbit coupling, but for the values that name the coupling", "program": "dft", "known_error": "We have no test against measurement on compounds of Po or At, and in our tests on 56 of Tl, Pb or Bi, HSE06 without spin–orbit coupling missed the measured gap by 0.5 eV on average, and was usually too wide."}, "notes": ["The change that spin–orbit coupling makes to the gap is from HSE06 made self-consistent with it.", "In our tests on 16 gaps under 4 eV, HSE06 with the coupling was 0.2 eV narrower than measured on average, and it can be 1 eV narrower in an ionic crystal.", "Coordinates of k are in the reciprocal axes of the conventional cell.", "The remaining notes are on the crystal's structure and ground state.", "Nearly all the compounds of At from which the hull is built are copies of like elements' compounds, so a missing competing phase is likelier than usual.", "Spin–orbit coupling, left out unless a result names it, is strong in At. In our r²SCAN tests it raised four astatides' formation energies by 0.2 eV per At atom, lowered KAtF₄'s by as much, and narrowed the astatides' gaps by up to 0.9 eV."], "values": {"band_gap_eV": 2.98, "gap_type": "indirect", "valence_top_at": "zone-boundary point k = (1, 0, 0)", "conduction_bottom_at": "Γ", "least_direct_gap_eV": 3.09, "least_direct_gap_at": "Γ", "band_gap_with_spin_orbit_eV": 2.24, "least_direct_gap_with_spin_orbit_eV": 2.37}, "structure": {"cell": {"a": 11.154, "b": 7.576, "c": 8.418, "beta": 110.93}, "sites": [["Sr", "4e", 0, 0.0906, 0.25], ["O", "8f", 0.0078, 0.1971, 0.947], ["H", "8f", 0.0652, 0.2739, 0.6124], ["H", "8f", 0.0824, 0.2717, 0.9602], ["At", "8f", 0.2039, 0.4763, 0.3411]], "relaxed_in": "r²SCAN", "starting_structure": "a guess, made by putting other elements into a known structure and scaling its cell"}, "ground_state": {"method": "r²SCAN", "program": "dft", "energy_above_hull_meV_per_atom": 0, "band_gap_eV": 2.75, "band_gap_with_spin_orbit_eV": 2.09, "magnetic_order": "none"}, "run_times": {"this_property": ["HSE06 single point with band energies, 2 runs (18 atoms): 28 s (15 k-points, bands at 1 k-point) and 37 s (30 k-points, bands at 2 k-points) on 16 vCPUs (Intel Xeon).", "HSE06+SOC single point with band energies (18 atoms, 15 k-points, bands at 1 k-point): 1.8 min on 32 vCPUs (Intel Xeon).", "Together these used 75 vCPU-minutes."]}}